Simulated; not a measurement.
{"film": "amorphous InGaZnO₄", "defect": "one Cl in place of an O", "series": "Cl atoms in place of O in amorphous InGaZnO₄, from site to site", "method": "Plane-wave PAW DFT in our DFT code, at the one k-point (¼, ¼, ¼) and at the film's own fixed lattice. r²SCAN found the structures, with the middle of a smooth cutoff at 330 eV in the searches and then at 540 eV. HSE06, DD-PBE0 and HISS are single points at those structures, at 510 eV. DD-PBE0 has 1/ε∞ = 0.276 of exact exchange, by the film's calculated ε∞, and HISS is a double range-separated hybrid. An even number of electrons was relaxed without spin, and then tested for a lower magnetic state in r²SCAN, but not in the hybrids. \"HSE06, relaxed\" is no single point, but has each structure converged again in HSE06. At each charge DFT relaxed starting structures about the site. Where a first round of those gave a form of the wanted sort, with an even number of electrons, a learned potential proposed more. The lowest form of that sort was taken, which needn't be the lowest in the cell. Where hops were searched, it then settled, step by step, into any lower minimum that it reaches with its charge kept, either over less than 0.2 eV or, if that minimum is no hop away, by a way no higher than its lowest hop. The film wasn't annealed about it. At +1 it's the ion Cl⁻ at the chosen O's site, or within 2.5 Å of it. At −1, r²SCAN searched for a form that traps two further electrons on metals, of which one lies within 4.2 Å of that site or of the ion. Where there is none, or the level (+1/−1) lies over the conduction edge, it's a shallow donor as far as this search shows, and any such trap is at most metastable. Its starts had the ion at or beside its site, so that form and level are for an ion that has had no time to diffuse away. Parting into a neutral vacancy and a distant ion is often lower, and is estimated apart, where both were calculated. That adds the vacancy's formation energy to that of the added ion that is its cell's lowest in r²SCAN, with no interaction or barrier. Charge 0 wasn't searched, since all three traps of one electron that we tested gave it to the band in a larger cell. A hop moves the defect by over 1.5 Å, or changes which anions are bonded to each other. It keeps its charge all the way, and in r²SCAN has a barrier back of at least 0.15 eV. Ways on which the charge leaves for a band weren't aimed at, and don't count. A move of under 2.5 Å counts only if the ion both loses a metal and gains one. Changing places with an O was hardly searched. A hop may only cross the void that it's in, and leaving that can take several times as much, so the lowest doesn't show how mobile it is. Its hops were aimed at places between the film's atoms. Most leave its own site vacant, though an O may move in. Those by way of a second vacancy, which may be far lower, weren't searched. A hop's barrier is r²SCAN's highest saddle over the start, with no zero-point energy or correction for images. Where it has several, those within 0.1 eV of that one were tested too, and some lower ones, as where its prefactor is large. Its rate adds the waiting time over any of them that lengthens the wait by a quarter or more in some method. An untested one may still be the slowest. A rate is along that one way, and counts no time in any minimum but the start. A hop's end may fall further. A single hop may be undone, so these aren't the activation energies of diffusion. Climbing-image nudged elastic bands (NEBs) ran towards the likeliest neighbouring minima. A saddle was sought at each hump, and any that converged was relaxed down both sides, until saddles, or NEBs with no hump, joined the two ends, or a few rounds had run. The lowest hops found are given, with each sort of end in turn. Rates are from harmonic transition-state theory with quantum modes and no thermal expansion, times Skodje and Truhlar's tunnelling factor for a parabolic barrier. A prefactor is one saddle's rate divided by exp(−barrier/kT), so it includes the zero-point energy, which the barrier leaves out. Every method's rate has r²SCAN's prefactor, in which any other mode within 15 cm⁻¹ of zero counts as 15. The modes are the whole cell's, at the lower cutoff. Structures and charges are r²SCAN's. A way that was still unjoined after a few rounds of NEBs was dropped, unless those put it under every joined hop, in which case more were run. In, Ga and Zn count as bonded to O, F or N within 2.65, 2.35 and 2.5 Å, and to Cl within 0.35 more. Two anions are bonded within 2.1 Å, or 2.3 with Cl. A metal's count of O leaves out an added O₂. Its bond to O is broken or made if it passes that length by 0.15 Å on both sides.", "film's_making": "The film is modelled by 8 cubic, periodic and stoichiometric cells of 168 atoms, with no surface and no hydrogen of their own. A learned potential cooled each from a melt, at 10 K/ps from 1,900 to 700 K, at no pressure. r²SCAN relaxed the cells to zero pressure, though a cube keeps a shear stress of about 1 GPa, and aged them: it put a vacancy (neutral, and +2) or a proton at each O, or a hydride beside each metal atom, relaxed, undid that and relaxed again, and kept any form that was over 0.04 eV lower with no O–O or metal–metal bond. A wider search can still find lower ones. A sputtered or ALD film isn't made so, and its structure may differ.", "known_errors": "At 14 sites of seven such defects in two compositions, r²SCAN's search was repeated with about twice the starts and paths. Two, of F and Cl in an O's place, found lower starts and hadn't ended. Of the others' 14 lowest barriers, eight stayed within 0.05 eV, and six fell, by 3 to 23%, so a lower hop is often missed. Converged again in cells four times as large, in r²SCAN at the lower cutoff, 13 barriers moved by 0.06 eV (root mean square; 4% of their mean), and one of them by about 20%. Another, which moves 26 atoms, didn't converge there. At the same structures, 94 r²SCAN barriers, none of them O₂'s, differed in VASP by 0.05 eV (root mean square; 4% of their mean), and the oxide ion's by 9%. Against the RPA at the same structures, 131 barriers of F, Cl, N₂ and the oxide ion differed by 8% in r²SCAN, 4% in HSE06, 5% in DD-PBE0 and 14% in HISS (root mean squares, over their mean of 1.3 eV). These defects' prefactors weren't tested, and nor was the harmonic approximation.", "lab_check": "We know of no measured barrier or rate that is surely this defect's, so these values are unchecked.", "cell": {"atoms": "In24 Ga24 Zn24 O96", "side_Å": 12.92, "film's_density_g/cm³": 5.84}, "site": "cell 3, site 110 (In2Zn), an O that was chosen at random, apart from its cell's others", "charges": [{"charge": "+1", "start": {"it_is": "a chloride ion", "its_anions": [{"atom": "Cl", "its_metals_(and_how_many_O_each_has)": "In at 2.48 Å (4 O), Zn at 2.51 Å (3 O), In at 2.59 Å (4 O)", "Bader_charge_e": -0.6}]}, "search": "18 relaxations at neighbouring places, 7 NEBs and 1 saddles, some of which may be the same", "hops": "None with a converged saddle, and its charge and spin kept all the way, was found within about 3.5 eV, which doesn't show that there is none."}], "note_on_the_runs": "A run of rough relaxations has up to four, with the time of all and the steps of the longest.", "run_times": ["rough r²SCAN relaxations of a search, in our DFT code, 5 runs (168 atoms): 918 to 1,180 s each on 4 vCPUs (AMD EPYC, Intel Xeon).", "rough r²SCAN bands, with their saddles and descents, in our DFT code, 7 runs (168 atoms): 228 to 1,867 s each on 4 vCPUs (AMD EPYC, Intel Xeon)."]}